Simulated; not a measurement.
{"reaction": "VOCl3 + SiH(CH3)3 → VH(O)Cl2 + SiCl(CH3)3", "what": "Exchange of ligands in the gas: Cl on V changes places with H on the Si of SiH(CH3)3.", "about": "One reaction of two uncharged molecules in the gas. The first is a precursor for atomic layer or chemical vapour deposition, a fragment of one or the product of its earlier exchanges, and the other a co-reactant, etchant, by-product or radical that it may meet. Such reactions run where doses overlap, and are only analogues of those on a surface. The reaction was listed by rule, so the same pair may react faster in another way, and its molecules may never have been made. Each is taken as a monomer, though some, such as BH3 and many of Al's, dimerise. Formulas show which atoms are joined, and no multiple bonds.", "method": {"program": "PySCF 2.15.1, in Gaussian basis sets with density fitting. Elements beyond Kr have scalar-relativistic core potentials, and lighter ones no relativity.", "search": "The learned potential OrbMol-v2 searched each molecule's shapes, conformers and spins. It sought the path from random guesses with the bonds half made, and by drawing the free molecules together, and followed each saddle down on both sides. Isomers of one complex are taken to interconvert freely.", "structures": "The lowest few forms of each molecule and the lowest path's saddles were relaxed in ωB97X-D3(BJ), in def2-TZVP with def2-SVP on C and H. So were that path's intermediates, and the reactants' complex and the deepest one where the potential binds them by over 34 kJ/mol, in one whole spin. That functional also gave the harmonic vibrations (by finite differences), the dipoles, the Mayer bond orders and the Hirshfeld charges, whose free atoms are spherical, spin-restricted Hartree–Fock ones.", "energies": "Single points on those structures in def2-TZVPD, with no counterpoise correction. ωB97M-V is the main method, and each molecule has the spin that is lowest in it. Open shells are unrestricted, and so is a singlet saddle, pair's complex or molecule with a partly filled d shell, where ωB97X-D3(BJ) finds that lower. Those states were tested for stability only in that functional, from which the others start. The d⁰ molecules of Cr, Ru and Os were tested too, unless a doubt says otherwise, but are taken as open shells only where all four functionals prefer that by 8 kJ/mol or more, since exact exchange favours it. Other singlet molecules are restricted and untested. r²SCAN has no exact exchange, and usually puts barriers too low. Spin–orbit coupling is left out, but for the levels of free O, OH and halogen atoms, which are from separate first-order PBE0 runs in our DFT code.", "CCSD(T)": "On restricted Hartree–Fock orbitals with a frozen core, in def2-TZVPP, plus MP2's change on going to def2-QZVPP. It isn't extrapolated to a complete basis. Transition metals' outer s and p shells, and the d shells of Ga to Br and In to I, are correlated in these valence bases with no counterpoise correction, which overbinds their saddles and complexes (by up to 26 kJ/mol, or 39%, in a few tests in MP2).", "thermal_terms": "Ideal gases at 1 bar, of rigid rotors with unscaled harmonic vibrations, each in one conformer. The entropy of modes under about 100 cm⁻¹ is damped by Grimme's formula. All the methods share these terms.", "rates": "Transition-state theory from the free reactants over each saddle, with Eckart's tunnelling. That is in series with their meeting, as hard spheres 5 Å across, and with the products' parting, by detailed balance with such a meeting (or for a single product, with its falling apart at kT/h). They're forward rates, in the limit of high pressure, with any complex in a steady state. An error of 10 kJ/mol changes one eightfold at 300 °C. The shared entropies' error can be tenfold too, and isn't in the spread."}, "known_errors": ["Against measurements on small molecules, ωB97M-V missed three of our five marks. Its reaction enthalpies are off by 7 kJ/mol on average (8%) in 27 cases with no transition metal, which passed, and by 20 (24%) in 14 with one, which missed. Its 16 rates of abstraction are off threefold on average, which passed. Its 12 other rates are off twentyfold, and their changes between like cases by 106%, which missed. The worst are its only two of transition metals: Ti(NMe2)4 with NH3 is ten million times too slow, for no known reason, and Fe(CO)4 with H2, which changes spin, 20,000 times too fast. Its 20 activation energies are off by 7 kJ/mol (42%), which missed. In that order CCSD(T), which lacks that Ti case, is off by 6%, 16%, elevenfold, eightfold and 21%. Four more cases have no calculated rate. Nearly all the rates are of silanes and germanes, and none is of Mo, W, Ru, Rh or Ir, nor of an exchange between centres, a silylation, an addition to an oxo or a transfer of O.", "In 47 random cases with a rate, most of them small, a separate search from other random starts gave one over ten times higher in 1 (2%), by 300,000 times, and over ten times lower in 2.", "DFT refines only the potential's lowest saddle for a stage, unless that fails. "], "molecules": {"VOCl3": {"spin": "singlet", "reacting_bonds": ["V–Cl 2.12 Å, order 1.12"], "charges_e": ["V +0.45"], "dipole_D": 0.34, "symmetry_number": 3}, "SiH(CH3)3": {"spin": "singlet", "reacting_bonds": ["Si–H 1.49 Å, order 0.94"], "charges_e": ["Si +0.36"], "dipole_D": 0.64, "symmetry_number": 3}, "VH(O)Cl2": {"spin": "singlet", "reacting_bonds": ["V–H 1.59 Å, order 0.93"], "charges_e": ["V +0.46"], "dipole_D": 0.63, "symmetry_number": 1}, "SiCl(CH3)3": {"spin": "singlet", "reacting_bonds": ["Si–Cl 2.08 Å, order 1.09"], "charges_e": ["Si +0.39"], "dipole_D": 2.32, "symmetry_number": 3}}, "reaction_enthalpy_at_298_K_kJ_mol": {"ωB97M-V": 3.3, "PW6B95-D3(BJ)": 20.4, "PBE0-D3(BJ)": 20.6, "r²SCAN-D4": 34.5, "CCSD(T)": 18.5, "range": "31.2 kJ/mol, 160% of their mean size", "signs": "agree"}, "of_which_zero_point_kJ_mol": -3.2, "reaction_entropy_at_298_K_J_mol_K": 14.0, "ωB97M-V_reaction_free_energy_at_1_bar_kJ_mol": {"100 °C": -1.9, "200 °C": -3.4, "300 °C": -5.0, "400 °C": -6.6}, "paths": [{"whole_spin": "singlet", "tries": 128, "path": "The lowest found. A lower one may exist.", "stages": [{"saddle_between": "the reactants' complex and the products' complex, by descents on the potential, whose saddle is like this one", "imaginary_mode_cm-1": "185i", "enthalpy_over_the_free_reactants_at_298_K_kJ_mol": {"ωB97M-V": 69.1, "PW6B95-D3(BJ)": 67.0, "PBE0-D3(BJ)": 62.8, "r²SCAN-D4": 71.1, "CCSD(T)": 72.4, "range": "9.6 kJ/mol, 14% of their mean size", "signs": "agree"}, "of_which_zero_point_kJ_mol": 3.5, "entropy_at_298_K_J_mol_K": -169.8, "parting": ["V–Cl 2.33 Å, order 0.72", "Si–H 1.73 Å, order 0.31"], "forming": ["V–H 1.65 Å, order 0.59", "Si–Cl 2.46 Å, order 0.49"], "other_bonds_between_the_two": ["V–Si 3.10 Å, order 0.22"], "charge_on_the_first_reactants_atoms_e": -0.2, "structure_Å": "V 0.00 0.00 0.00; Cl 1.26 1.64 0.68; Cl -0.11 0.95 -2.12; Cl 0.87 -1.71 1.02; O -1.43 0.15 0.53; C -2.66 -1.16 -2.22; H -2.99 -0.11 -2.26; H -3.25 -1.73 -2.95; H -2.87 -1.56 -1.22; Si -0.87 -1.33 -2.66; H -0.17 -1.23 -1.08; C -0.49 -0.91 -4.44; H -0.98 0.03 -4.75; H -0.86 -1.73 -5.07; H 0.59 -0.81 -4.60; C -0.23 -3.07 -2.43; H -0.63 -3.71 -3.23; H 0.87 -3.10 -2.49; H -0.52 -3.50 -1.45"}]}], "rates": {"°C": [100, 200, 300, 400], "log10_rate_constant_cm3_per_molecule_and_s": {"ωB97M-V": [-25.0, -22.9, -21.5, -20.4], "PW6B95-D3(BJ)": [-24.7, -22.7, -21.3, -20.3], "PBE0-D3(BJ)": [-24.2, -22.2, -20.9, -20.0], "r²SCAN-D4": [-25.3, -23.1, -21.7, -20.6], "CCSD(T)": [-25.5, -23.3, -21.8, -20.7], "range": [1.3, 1.1, 0.9, 0.7]}, "ωB97M-V_log10_chance_per_collision": [-15.5, -13.4, -12.0, -11.1], "ωB97M-V_limited_at_300_°C_by": "a saddle", "ωB97M-V_tunnelling_factor_at_the_highest_saddle": [1.0, 1.0, 1.0, 1.0]}, "run_times": ["search over shapes, conformers and spins, with the learned potential OrbMol-v2, 4 runs (5 to 14 atoms): 15 to 29 s each on 4 vCPUs (AMD EPYC, Intel Xeon).", "ωB97X-D3(BJ) relaxations and vibrations, and single points in four functionals, in PySCF, 3 runs (5 to 14 atoms): 93 to 279 s each on 8 vCPUs (AMD EPYC, Intel Xeon).", "ωB97X-D3(BJ) relaxations and vibrations, and single points in four functionals, in PySCF (14 atoms): 213 s on 4 vCPUs (AMD EPYC).", "search for a reaction's path, with the learned potential OrbMol-v2, 2 runs (19 atoms): 585 to 715 s each on 16 vCPUs (AMD EPYC).", "ωB97X-D3(BJ) saddle search and vibrations, and single points in four functionals, in PySCF (19 atoms): 994 s on 16 vCPUs (AMD EPYC).", "CCSD(T) in a triple-zeta basis, and MP2 in that and a quadruple-zeta one, in PySCF (19 atoms): 13,242 s on 32 vCPUs (AMD EPYC).", "CCSD(T) in a triple-zeta basis, and MP2 in that and a quadruple-zeta one, in PySCF, 3 runs (5 to 14 atoms): 205 to 525 s each on 8 vCPUs (AMD EPYC, Intel Xeon).", "CCSD(T) in a triple-zeta basis, and MP2 in that and a quadruple-zeta one, in PySCF (14 atoms): 504 s on 16 vCPUs (AMD EPYC)."]}